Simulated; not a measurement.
{"material": "P4mm PbTiO₃(100) on Pnma Sn₂S₃(101)", "family": "junctions of semiconductors and insulators", "design": {"substrate": "Sn2S3", "film": "PbTiO3", "fit": 1}, "method": "One abrupt interface between two stoichiometric slabs in vacuum, at 0 K, with the film strained to the substrate. Indices are on the axes of each space group's standard setting. Each crystal was relaxed beforehand in r²SCAN+rVV10 in VASP. The learned potential PET-MAD ranked its faces and endings, and with D3 chose the arrangement, and but for magnetic metals and some other magnets set the film's thinning and inner displacements and each slab's far face, which DFT holds as they are. r²SCAN+rVV10 in our DFT code (PAW, 480 eV, dipole correction) relaxed up to 6 Å on each side of the interface, and the same atoms of each slab alone, for up to three pairs of endings. The values are those of the pair with the highest work of separation less the cost of its two cuts, which is the potential's less what the bare slabs gain in DFT. Band edges are those of the unstrained bulk crystals in HSE06, plus any spin–orbit shift from r²SCAN in VASP, lined up by the atoms' potentials in each slab's middle, and followed to the interface along any field there.", "check_against_measurements": {"summary": "The valence offsets were compared with published measurements on 103 pairs, whatever face was measured, and the conduction offsets on 40, many of them derived from measured gaps. They were 0.91 and 0.93 eV off (root mean square). Half of the valence offsets were within 0.38 eV, but 19 missed by over 1 eV, and the worst by 3.9 eV. Sorted afterwards, those with a face that is said to be made neutral by a partly filled plane, or with a warning of a field, did no better than predicting no change, and those with a gap of over 6 eV were about 1.2 eV off. The work and the dipole are unchecked. About a fifth of the library was added after this comparison: most of its magnets, ordered alloys and semimetals, every crystal of over 24 atoms, and those with Pr, Nd or a noble gas.", "properties": {"valence offset": {"bar": "missed, with a mean error in a change of 0.92 eV, against a bar of 0.35 and 1.76 for predicting no change", "least_change_taken_as_resolved": "0.95 eV"}, "conduction offset": {"bar": "missed, with a mean error in a change of 0.70 eV, against a bar of 0.35 and 1.42 for predicting no change", "least_change_taken_as_resolved": "0.95 eV"}}}, "warnings": ["Nothing tests how far the two crystals would react in time, or whether this interface could be grown. Other faces, endings or oxygen contents can give very different values."], "substrate": {"formula": "Sn2S3", "space_group": "Pnma", "lattice_lengths_A": [8.954, 3.755, 14.103], "face": "(101)", "cells_in_the_ending": 1, "outer_planes_before_relaxing": "Sn, S at 1.1 Å, SnS₂ at 2.4 Å", "on_the_relaxed_bare_face": "each element's outermost atom lies at a depth of 0.0 Å for Sn and 0.9 Å for S", "hse06_gap_eV": 1.22, "r2scan_rvv10_gap_without_spin_orbit_coupling_eV": 0.81, "spin_orbit_coupling_included": true, "bare_ionisation_energy_eV": 5.07, "bare_electron_affinity_eV": 3.85}, "film": {"formula": "PbTiO3", "space_group": "P4mm", "lattice_lengths_A": [3.895, 3.895, 4.133], "face": "(100)", "cells_in_the_ending": 1, "outer_planes_before_relaxing": "PbO, TiO₂ at 1.9 Å", "on_the_relaxed_bare_face": "each element's outermost atom lies at a depth of 0.0 Å for Pb, 0.0 Å for O and 1.9 Å for Ti", "note": "The lattice lengths are the unstrained crystal's, and the bare levels the strained film's.", "hse06_gap_eV": 2.86, "r2scan_rvv10_gap_without_spin_orbit_coupling_eV": 2.0, "spin_orbit_coupling_included": true, "bare_ionisation_energy_eV": 5.06, "bare_electron_affinity_eV": 2.2}, "fit": "4 cells of PbTiO₃(100) on 1 of Sn₂S₃(101), with [010] along [010], in 62.7 Å² and 160 atoms; the film is strained by +1.1% and −3.6% in the plane and +1.8% along its normal", "values": {"valence_offset_eV": -1.26, "conduction_offset_eV": 0.38, "work_of_separation_J_per_m2": 0.28, "shortest_distance_across_A": 2.19, "interface_dipole_eV": -1.27, "alignment": "straddling (type I), with the lower conduction edge in Sn₂S₃ and the higher valence edge in Sn₂S₃"}, "standard_errors": {"work_of_separation_J_per_m2": 0.01, "valence_offset_eV": 0.27, "conduction_offset_eV": 0.27, "interface_dipole_eV": 0.34, "shortest_distance_across_A": 0.17}, "definitions": {"valence_offset_eV": "The film's valence edge less the substrate's.", "conduction_offset_eV": "The film's conduction edge less the substrate's.", "work_of_separation_J_per_m2": "The energy to part the interface into two relaxed slabs, with the film still strained.", "shortest_distance_across_A": "The shortest distance between an atom of the substrate and one of the film.", "interface_dipole_eV": "How far joining raises the film's levels against the substrate's, from where a common vacuum level puts them.", "standard_errors": "Rough allowances for tied endings, a field in a slab, charge in r²SCAN's bands or a semimetal's gap on the k-mesh. They aren't statistical, and leave out the method's own error."}, "search": ["the learned potential PET-MAD, with D3's dispersion, relaxed 32 placings of 2 pairs of endings, and has a work of separation of 0.24 J/m² for this one", "Sn₂S₃ ends, before relaxing and in one cell of its face, in Sn, S at 1.1 Å, SnS₂ at 2.4 Å", "PbTiO₃ ends, before relaxing and in one cell of its face, in PbO, TiO₂ at 1.9 Å"], "other_endings": ["in the same DFT with PbTiO₃ ending in TiO₂, PbO at 1.9 Å, which ranks 0.01 J/m² behind: valence offset −1.79 eV, conduction offset −0.16 eV, dipole −0.58 eV and work of separation 0.25 J/m², with a bare ionisation energy of 6.28 eV for PbTiO₃ and O–Sn nearest across (its joined cell's furthest atom, of Sn, moved 0.74 Å)", "another pair of endings ties with the first, in this ranking or in the potential's alone, so its values could have come first"], "bonding": "shortest distance across 2.19 Å (O–Sn, the film's atom first); contacts within 1.17 times their covalent radii and 0.7 Å of both atoms' shortest: O–Sn 1.6 per nm² at 2.19 Å", "structure": {"cell_A": [[3.755, 0.0, 0.0], [0.0, 16.705, 0.0], [0.0, 0.0, 57.6]], "symbols": "Sn S S S Sn Sn S Sn S S S S Sn S Sn Sn S S Sn S S Sn S S Sn Sn S Sn S S S S Sn S Sn Sn S S Sn S S Sn S S Sn Sn S Sn S S S S Sn S Sn Sn S S S Sn Ti O O Pb O Ti O O Pb O Ti O O Pb O Ti O O Pb O Ti O O Pb O Ti O O Pb O Ti O O Pb O Ti O O Pb O Ti O O Pb O Ti O O Pb O Ti O O Pb O Ti O O Pb O Ti O O Pb O Ti O O Pb O Ti O O Pb O Ti O O Pb O Ti O O Pb O Ti O O Pb O Ti O O Pb O Ti O O Pb O", "substrate_atoms": 60, "positions_from_the_learned_potential_A": [[0.95, 12.47, 6.61], [2.82, 10.97, 7.56], [0.94, 5.2, 8.79], [0.94, 13.75, 8.86], [0.94, 7.85, 9.06], [2.82, 12.24, 9.81], [2.82, 2.43, 10.41], [2.82, 4.97, 10.53], [0.94, 10.69, 10.7], [2.82, 7.53, 10.82], [0.94, 16.43, 11.96], [2.82, 13.38, 12.07], [0.94, 2.23, 12.2], [0.94, 4.82, 12.33], [0.94, 11.83, 13.02], [2.82, 16.04, 13.74], [2.82, 10.33, 13.9], [2.82, 2.07, 13.96], [0.94, 7.5, 14.03], [0.94, 13.15, 15.14], [2.82, 6.05, 15.17], [2.82, 11.69, 16.29], [0.94, 0.42, 16.36], [0.94, 8.87, 16.41], [0.94, 3.16, 16.57], [2.82, 7.37, 17.31], [2.82, 14.38, 17.98], [2.82, 0.25, 18.09], [0.94, 5.84, 18.28], [2.82, 2.74, 18.38], [0.94, 11.65, 19.49], [2.82, 8.56, 19.59], [0.94, 14.15, 19.78], [0.94, 0.02, 19.89], [0.94, 7.03, 20.57], [2.82, 11.24, 21.3], [2.82, 5.53, 21.46], [2.82, 13.98, 21.52], [0.94, 2.71, 21.59], [0.94, 8.35, 22.7], [2.82, 1.25, 22.73], [2.82, 6.89, 23.85], [0.94, 12.33, 23.91], [0.94, 4.07, 23.97], [0.94, 15.07, 24.13], [2.82, 2.58, 24.84], [2.81, 9.57, 25.68], [2.82, 12.17, 25.69], [0.93, 1.03, 25.74], [2.82, 14.67, 25.91], [0.93, 6.92, 27.23], [2.81, 3.75, 27.15], [0.94, 9.48, 27.49], [0.94, 12.0, 27.51], [0.93, 2.14, 28.0], [2.81, 6.57, 28.98], [2.81, 0.67, 28.84], [2.81, 9.22, 29.28], [0.92, 3.61, 30.24], [2.79, 2.15, 31.23], [2.78, 2.88, 50.71], [2.78, 1.11, 50.74], [0.91, 3.19, 50.99], [0.9, 0.72, 49.0], [2.78, 3.16, 48.88], [2.78, 2.88, 46.87], [2.78, 1.12, 46.89], [0.91, 3.26, 46.9], [0.9, 0.64, 44.93], [2.78, 3.22, 44.93], [2.78, 2.88, 42.95], [2.78, 1.13, 42.95], [0.91, 3.28, 42.94], [0.9, 0.64, 40.96], [2.78, 3.22, 40.96], [2.78, 2.88, 38.98], [2.78, 1.13, 38.98], [0.91, 3.28, 38.98], [0.91, 0.63, 37.02], [2.78, 3.2, 36.98], [2.78, 2.94, 34.97], [2.78, 1.17, 34.85], [0.91, 3.36, 34.98], [0.91, 0.3, 33.13], [2.78, 3.47, 33.06], [2.78, 7.05, 50.71], [2.78, 5.29, 50.74], [0.91, 7.37, 50.99], [0.9, 4.9, 49.0], [2.78, 7.34, 48.88], [2.78, 7.05, 46.87], [2.78, 5.29, 46.89], [0.91, 7.43, 46.9], [0.9, 4.81, 44.93], [2.78, 7.39, 44.93], [2.78, 7.05, 42.95], [2.78, 5.3, 42.95], [0.91, 7.45, 42.94], [0.9, 4.81, 40.96], [2.78, 7.39, 40.96], [2.78, 7.05, 38.98], [2.78, 5.3, 38.98], [0.91, 7.45, 38.98], [0.91, 4.83, 37.0], [2.78, 7.41, 37.02], [2.78, 7.12, 34.99], [2.78, 5.34, 35.03], [0.9, 7.51, 35.0], [0.91, 4.94, 33.1], [2.78, 7.42, 33.09], [2.78, 11.23, 50.71], [2.78, 9.46, 50.74], [0.91, 11.55, 50.99], [0.9, 9.07, 49.0], [2.78, 11.52, 48.88], [2.78, 11.23, 46.87], [2.78, 9.47, 46.89], [0.91, 11.61, 46.9], [0.9, 8.99, 44.93], [2.78, 11.57, 44.93], [2.78, 11.23, 42.95], [2.78, 9.48, 42.95], [0.91, 11.63, 42.94], [0.9, 8.99, 40.96], [2.78, 11.57, 40.96], [2.78, 11.23, 38.98], [2.78, 9.48, 38.98], [0.91, 11.63, 38.98], [0.91, 9.0, 37.03], [2.78, 11.53, 37.03], [2.78, 11.2, 34.99], [2.78, 9.43, 34.98], [0.9, 11.61, 35.02], [0.91, 8.86, 33.0], [2.78, 11.55, 33.12], [2.78, 15.41, 50.71], [2.78, 13.64, 50.74], [0.91, 15.72, 50.99], [0.9, 13.25, 49.0], [2.78, 15.69, 48.88], [2.78, 15.41, 46.87], [2.78, 13.65, 46.89], [0.91, 15.79, 46.9], [0.9, 13.16, 44.93], [2.78, 15.75, 44.93], [2.78, 15.41, 42.95], [2.78, 13.66, 42.95], [0.91, 15.81, 42.94], [0.9, 13.16, 40.96], [2.78, 15.75, 40.96], [2.78, 15.41, 38.98], [2.78, 13.66, 38.98], [0.91, 15.81, 38.98], [0.91, 13.12, 37.03], [2.78, 15.77, 37.04], [2.78, 15.29, 35.05], [2.78, 13.53, 35.07], [0.91, 15.75, 35.12], [0.9, 12.95, 33.07], [2.79, 15.56, 33.2]], "relaxed_positions_A": [[0.95, 12.47, 6.61], [2.82, 10.97, 7.56], [0.94, 5.2, 8.79], [0.94, 13.75, 8.86], [0.94, 7.85, 9.06], [2.82, 12.24, 9.81], [2.82, 2.43, 10.41], [2.82, 4.97, 10.53], [0.94, 10.69, 10.7], [2.82, 7.53, 10.82], [0.94, 16.43, 11.96], [2.82, 13.38, 12.07], [0.94, 2.23, 12.2], [0.94, 4.82, 12.33], [0.94, 11.83, 13.02], [2.82, 16.04, 13.74], [2.82, 10.33, 13.9], [2.82, 2.07, 13.96], [0.94, 7.5, 14.03], [0.94, 13.15, 15.14], [2.82, 6.05, 15.17], [2.82, 11.69, 16.29], [0.94, 0.42, 16.36], [0.94, 8.87, 16.41], [0.94, 3.16, 16.57], [2.82, 7.37, 17.31], [2.82, 14.38, 17.98], [2.82, 0.25, 18.09], [0.94, 5.84, 18.28], [2.82, 2.74, 18.38], [0.94, 11.65, 19.49], [2.82, 8.56, 19.59], [0.94, 14.15, 19.78], [0.94, 0.02, 19.89], [0.94, 7.03, 20.57], [2.82, 11.24, 21.3], [2.82, 5.53, 21.46], [2.82, 13.98, 21.52], [0.94, 2.71, 21.59], [0.94, 8.35, 22.7], [2.82, 1.25, 22.73], [2.82, 6.89, 23.85], [0.94, 12.33, 23.91], [0.94, 4.07, 23.97], [0.94, 15.07, 24.13], [2.81, 2.57, 24.85], [2.82, 9.59, 25.65], [2.82, 12.19, 25.68], [0.94, 1.02, 25.74], [2.82, 14.68, 25.94], [0.94, 6.94, 27.23], [2.81, 3.74, 27.15], [0.94, 9.5, 27.46], [0.94, 12.01, 27.5], [0.93, 2.13, 28.01], [2.81, 6.62, 28.98], [2.81, 0.66, 28.84], [2.82, 9.29, 29.24], [0.92, 3.62, 30.21], [2.8, 2.21, 31.27], [2.79, 2.86, 50.73], [2.79, 1.1, 50.75], [0.91, 3.18, 51.01], [0.91, 0.71, 49.02], [2.79, 3.15, 48.89], [2.78, 2.86, 46.89], [2.79, 1.1, 46.91], [0.91, 3.24, 46.91], [0.91, 0.62, 44.94], [2.79, 3.2, 44.94], [2.79, 2.86, 42.96], [2.79, 1.11, 42.96], [0.91, 3.26, 42.96], [0.91, 0.62, 40.98], [2.79, 3.2, 40.98], [2.79, 2.86, 39.0], [2.79, 1.11, 39.0], [0.91, 3.26, 39.0], [0.91, 0.61, 37.03], [2.79, 3.18, 36.99], [2.79, 2.92, 35.0], [2.79, 1.16, 34.86], [0.91, 3.34, 34.99], [0.91, 0.24, 33.13], [2.79, 3.46, 33.07], [2.79, 7.04, 50.73], [2.79, 5.27, 50.75], [0.91, 7.36, 51.01], [0.91, 4.88, 49.02], [2.79, 7.33, 48.89], [2.78, 7.04, 46.89], [2.79, 5.28, 46.91], [0.91, 7.42, 46.91], [0.91, 4.8, 44.94], [2.79, 7.38, 44.94], [2.79, 7.04, 42.96], [2.79, 5.29, 42.96], [0.91, 7.44, 42.96], [0.91, 4.8, 40.98], [2.79, 7.38, 40.98], [2.79, 7.04, 39.0], [2.79, 5.29, 39.0], [0.91, 7.44, 39.0], [0.91, 4.82, 37.03], [2.79, 7.39, 37.04], [2.79, 7.12, 35.03], [2.79, 5.32, 35.05], [0.91, 7.49, 35.03], [0.91, 4.95, 33.15], [2.79, 7.4, 33.12], [2.79, 11.22, 50.73], [2.79, 9.45, 50.75], [0.91, 11.53, 51.01], [0.91, 9.06, 49.02], [2.79, 11.5, 48.89], [2.78, 11.21, 46.89], [2.79, 9.45, 46.91], [0.91, 11.6, 46.91], [0.91, 8.97, 44.94], [2.79, 11.55, 44.94], [2.79, 11.21, 42.96], [2.79, 9.46, 42.96], [0.91, 11.62, 42.96], [0.91, 8.97, 40.98], [2.79, 11.55, 40.98], [2.79, 11.21, 39.0], [2.79, 9.46, 39.0], [0.91, 11.62, 39.0], [0.91, 9.01, 37.06], [2.79, 11.5, 37.04], [2.79, 11.18, 35.01], [2.79, 9.4, 35.01], [0.91, 11.59, 35.04], [0.91, 8.83, 33.02], [2.79, 11.5, 33.13], [2.79, 15.39, 50.73], [2.79, 13.62, 50.75], [0.91, 15.71, 51.01], [0.91, 13.23, 49.02], [2.79, 15.68, 48.89], [2.78, 15.39, 46.89], [2.79, 13.63, 46.91], [0.91, 15.77, 46.91], [0.91, 13.15, 44.94], [2.79, 15.73, 44.94], [2.79, 15.39, 42.96], [2.79, 13.64, 42.96], [0.91, 15.79, 42.96], [0.91, 13.15, 40.98], [2.79, 15.73, 40.98], [2.79, 15.39, 39.0], [2.79, 13.64, 39.0], [0.91, 15.79, 39.0], [0.91, 13.12, 37.05], [2.79, 15.74, 37.05], [2.79, 15.25, 35.07], [2.79, 13.49, 35.09], [0.91, 15.72, 35.14], [0.91, 12.9, 33.04], [2.79, 15.52, 33.21]], "largest_force_eV_per_A": 0.026}, "notes_on_the_results": {"warnings": ["In the slab of PbTiO₃, the elements' potentials have shifted from the bulk's by amounts that differ by 0.33 eV, and their mean places its edges."]}, "run_times": ["structure search with the learned potential PET-MAD and D3 (160 atoms): 514 s on 16 vCPUs (AMD EPYC).", "r²SCAN+rVV10 potentials and edges of a bulk crystal in our DFT code, 2 runs (5 to 20 atoms): 4 to 20 s each on 16 vCPUs (AMD EPYC).", "HSE06 band edges of a bulk crystal in our DFT code (20 atoms): 7 s on 60 vCPUs (AMD EPYC).", "HSE06 band edges of a bulk crystal in our DFT code (5 atoms): 10 s on 16 vCPUs (AMD EPYC).", "r²SCAN+rVV10 relaxation of a slab in our DFT code, 5 runs (60 to 160 atoms): 127 to 1,197 s each on 16 vCPUs (Intel Xeon).", "r²SCAN+rVV10 single point of a slab in our DFT code, 5 runs (60 to 160 atoms): 38 to 541 s each on 16 vCPUs (AMD EPYC, Intel Xeon)."]}